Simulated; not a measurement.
{"material": "C2 BaTi₂O₅(10-1) on P-4m2 Ga₂AsP(100) [zincblende (110)]", "family": "junctions of semiconductors and insulators", "design": {"substrate": "Ga2AsP", "film": "BaTi2O5", "fit": 1}, "method": "One abrupt interface between two stoichiometric slabs in vacuum, at 0 K, with the film strained to the substrate. Indices are on the axes of each space group's standard setting. Each crystal was relaxed beforehand in r²SCAN+rVV10 in VASP. The learned potential PET-MAD ranked its faces and endings, and with D3 chose the arrangement, and but for magnetic metals and some other magnets set the film's thinning and inner displacements and each slab's far face, which DFT holds as they are. r²SCAN+rVV10 in our DFT code (PAW, 480 eV, dipole correction) relaxed up to 6 Å on each side of the interface, and the same atoms of each slab alone, for up to three pairs of endings. The values are those of the pair with the highest work of separation less the cost of its two cuts, which is the potential's less what the bare slabs gain in DFT. Band edges are those of the unstrained bulk crystals in HSE06, plus any spin–orbit shift from r²SCAN in VASP, lined up by the atoms' potentials in each slab's middle, and followed to the interface along any field there.", "check_against_measurements": {"summary": "The valence offsets were compared with published measurements on 103 pairs, whatever face was measured, and the conduction offsets on 40, many of them derived from measured gaps. They were 0.91 and 0.93 eV off (root mean square). Half of the valence offsets were within 0.38 eV, but 19 missed by over 1 eV, and the worst by 3.9 eV. Sorted afterwards, those with a face that is said to be made neutral by a partly filled plane, or with a warning of a field, did no better than predicting no change, and those with a gap of over 6 eV were about 1.2 eV off. The work and the dipole are unchecked. About a fifth of the library was added after this comparison: most of its magnets, ordered alloys and semimetals, every crystal of over 24 atoms, and those with Pr, Nd or a noble gas.", "properties": {"valence offset": {"bar": "missed, with a mean error in a change of 0.92 eV, against a bar of 0.35 and 1.76 for predicting no change", "least_change_taken_as_resolved": "0.95 eV"}, "conduction offset": {"bar": "missed, with a mean error in a change of 0.70 eV, against a bar of 0.35 and 1.42 for predicting no change", "least_change_taken_as_resolved": "0.95 eV"}}}, "known_limit": "Our DFT code often warns that a k-mesh, which is shifted off Γ, lacks the crystal's symmetry. For 107 bulk crystals with that warning, the HSE06 gaps were within 0.1 eV of VASP's. Its effect on the slabs is untested.", "warnings": ["Under this face, Ga₂AsP's ordered cell has planes with unlike shares of As and P, where a random alloy's are alike. So its bare levels and the values belong to this ordering and ending, and needn't be the alloy's.", "Ga₂AsP is a small ordered cell, which stands for a crystal whose mixed atoms are usually disordered. Its gap and band edges may differ from a random one's by a few tenths of an eV.", "Nothing tests how far the two crystals would react in time, or whether this interface could be grown. Other faces, endings or oxygen contents can give very different values."], "caution": "Some of these results are doubtful; see the notes after them.", "substrate": {"formula": "Ga2AsP", "space_group": "P-4m2", "lattice_lengths_A": [3.912, 3.912, 5.561], "face": "(100)", "cells_in_the_ending": 1, "outer_planes_before_relaxing": "GaP, GaAs at 2.0 Å", "on_the_relaxed_bare_face": "each element's outermost atom lies at a depth of 0.0 Å for P, 0.5 Å for Ga and 2.1 Å for As", "hse06_gap_eV": 1.76, "r2scan_rvv10_gap_without_spin_orbit_coupling_eV": 1.45, "spin_orbit_coupling_included": true, "bare_ionisation_energy_eV": 5.4, "bare_electron_affinity_eV": 3.64}, "film": {"formula": "BaTi2O5", "space_group": "C2", "lattice_lengths_A": [16.893, 3.917, 9.405], "face": "(10-1)", "cells_in_the_ending": 1, "outer_planes_before_relaxing": "O, BaTi₂O₄ at 1.4 Å, BaTiO₃ at 2.7 Å, TiO₂ at 3.1 Å (the cut goes through a plane of BaTi₂O₅, and leaves it partly filled, with O)", "on_the_relaxed_bare_face": "each element's outermost atom lies at a depth of 0.0 Å for O, 1.2 Å for Ti and 1.6 Å for Ba", "note": "The lattice lengths are the unstrained crystal's, and the bare levels the strained film's.", "hse06_gap_eV": 3.57, "r2scan_rvv10_gap_without_spin_orbit_coupling_eV": 2.47, "spin_orbit_coupling_included": true, "bare_ionisation_energy_eV": 7.53, "bare_electron_affinity_eV": 3.96}, "fit": "1 cell of BaTi₂O₅(10-1) on 3 of Ga₂AsP(100), with [010] along [010], in 65.3 Å² and 192 atoms; the film is strained by −0.1% and −4.0% in the plane and +1.7% along its normal", "values": {"valence_offset_eV": -2.71, "conduction_offset_eV": -0.9, "work_of_separation_J_per_m2": 1.09, "shortest_distance_across_A": 1.94, "interface_dipole_eV": -0.59, "alignment": "staggered (type II), with the lower conduction edge in BaTi₂O₅ and the higher valence edge in Ga₂AsP"}, "standard_errors": {}, "definitions": {"valence_offset_eV": "The film's valence edge less the substrate's.", "conduction_offset_eV": "The film's conduction edge less the substrate's.", "work_of_separation_J_per_m2": "The energy to part the interface into two relaxed slabs, with the film still strained.", "shortest_distance_across_A": "The shortest distance between an atom of the substrate and one of the film.", "interface_dipole_eV": "How far joining raises the film's levels against the substrate's, from where a common vacuum level puts them."}, "search": ["the learned potential PET-MAD, with D3's dispersion, relaxed 96 placings of 6 pairs of endings, and has a work of separation of 1.12 J/m² for this one", "Ga₂AsP ends, before relaxing and in one cell of its face, in GaP, GaAs at 2.0 Å", "BaTi₂O₅ ends, before relaxing and in one cell of its face, in O, BaTi₂O₄ at 1.4 Å, BaTiO₃ at 2.7 Å, TiO₂ at 3.1 Å (the cut goes through a plane of BaTi₂O₅, and leaves it partly filled, with O)", "Ga₂AsP's indices are on its ordered cell's axes, and its (100) is the (110) face of its parent zincblende", "BaTi₂O₅ is chiral, and the search may have laid it in either hand"], "other_endings": ["in the same DFT with Ga₂AsP ending in GaAs, GaP at 2.0 Å, which ranks 0.17 J/m² behind: valence offset −2.70 eV, conduction offset −0.89 eV, dipole −0.56 eV and work of separation 0.92 J/m², with a bare ionisation energy of 5.39 eV for Ga₂AsP and O–Ga nearest across (its joined cell's furthest atom, of Ga, moved 0.60 Å)", "in the same DFT with BaTi₂O₅ ending in BaTiO₃, BaTiO₃ at 1.4 Å, TiO₂ at 1.7 Å, BaTi₂O₅ at 3.0 Å (the cut goes through a plane of BaTi₂O₅, and leaves it partly filled, with BaTiO₃), which ranks 0.19 J/m² behind: valence offset −1.31 eV, conduction offset +0.50 eV, dipole −0.88 eV and work of separation 1.05 J/m², with a bare ionisation energy of 5.83 eV for BaTi₂O₅ and O–Ga nearest across (its joined cell's furthest atom, of Ga, moved 0.56 Å)"], "bonding": "shortest distance across 1.94 Å (O–Ga, the film's atom first); contacts within 1.17 times their covalent radii and 0.7 Å of both atoms' shortest: O–Ga 3.1 per nm² at 1.94–2.04 Å, Ti–P 3.1 per nm² at 2.58–2.88 Å, Ba–P 3.1 per nm² at 3.38–3.40 Å", "structure": {"cell_A": [[3.912, 0.0, 0.0], [0.0, 16.683, 0.0], [0.0, 0.0, 60.48]], "symbols": "Ga As Ga P Ga As Ga P Ga As Ga P Ga As Ga P Ga As Ga P Ga As Ga P Ga As Ga P Ga As Ga P Ga As Ga P Ga As Ga P Ga As Ga P Ga As Ga P Ga As Ga P Ga As Ga P Ga As Ga P Ga As Ga P Ga As Ga P Ga As Ga P O O Ti O Ti O O Ba O Ti O Ba O O Ti O Ba O O Ti O Ti O O O O Ti O Ti O O Ba O Ti O Ba O O Ti O Ba O O Ti O Ti O O O O Ti O Ti O O Ba O Ti O Ba O O Ti O Ba O O Ti O Ti O O O O Ti O Ti O O Ba O Ti O Ba O O Ti O Ba O O Ti O Ti O O O O Ti O Ti O O Ba O Ti O Ba O O Ti O Ba O O Ti O Ti O O", "substrate_atoms": 72, "positions_from_the_learned_potential_A": [[1.96, 4.55, 7.78], [0.0, 0.17, 7.04], [0.01, 1.43, 9.16], [1.96, 2.78, 9.31], [1.96, 4.15, 11.26], [0.0, 0.04, 11.2], [0.0, 1.44, 13.19], [1.96, 2.78, 13.19], [1.96, 4.12, 15.14], [0.0, 0.0, 15.14], [0.0, 1.44, 17.1], [1.96, 2.78, 17.1], [1.96, 4.12, 19.06], [0.0, 0.0, 19.06], [0.0, 1.44, 21.01], [1.96, 2.78, 21.01], [1.96, 4.12, 22.97], [0.0, 0.0, 22.97], [3.91, 1.43, 24.98], [1.95, 2.81, 24.96], [1.95, 4.26, 26.89], [3.91, 16.66, 27.0], [3.9, 1.65, 28.78], [1.95, 2.97, 28.86], [1.96, 10.11, 7.78], [0.0, 5.73, 7.04], [0.01, 7.0, 9.16], [1.96, 8.34, 9.31], [1.96, 9.71, 11.26], [0.0, 5.6, 11.2], [0.0, 7.0, 13.19], [1.96, 8.34, 13.19], [1.96, 9.68, 15.14], [0.0, 5.56, 15.14], [0.0, 7.0, 17.1], [1.96, 8.34, 17.1], [1.96, 9.68, 19.06], [0.0, 5.56, 19.06], [0.0, 7.0, 21.01], [1.96, 8.34, 21.01], [1.96, 9.68, 22.97], [0.0, 5.56, 22.97], [3.91, 6.94, 24.98], [1.95, 8.26, 24.83], [1.95, 9.56, 26.77], [3.9, 5.68, 27.06], [3.91, 7.48, 28.91], [1.95, 8.75, 28.88], [1.96, 15.67, 7.78], [0.0, 11.29, 7.04], [0.01, 12.56, 9.16], [1.96, 13.91, 9.31], [1.96, 15.27, 11.26], [0.0, 11.16, 11.2], [0.0, 12.56, 13.19], [1.96, 13.9, 13.19], [1.96, 15.24, 15.14], [0.0, 11.12, 15.14], [0.0, 12.56, 17.1], [1.96, 13.9, 17.1], [1.96, 15.24, 19.06], [0.0, 11.12, 19.06], [0.0, 12.56, 21.01], [1.96, 13.9, 21.01], [1.96, 15.24, 22.97], [0.0, 11.12, 22.97], [3.91, 12.62, 24.85], [1.95, 13.95, 24.93], [1.95, 15.22, 26.97], [3.91, 10.97, 26.6], [3.91, 12.54, 28.31], [1.95, 13.65, 28.81], [1.99, 11.05, 53.44], [0.08, 9.13, 52.57], [1.82, 9.55, 52.22], [0.01, 4.11, 52.46], [1.94, 12.32, 52.22], [3.9, 12.78, 52.17], [3.91, 1.24, 51.89], [3.91, 6.49, 51.86], [1.87, 10.97, 50.98], [0.01, 2.89, 51.27], [1.95, 13.91, 50.88], [1.94, 0.16, 50.66], [2.0, 8.31, 50.78], [1.96, 2.89, 50.64], [3.9, 13.74, 50.4], [1.96, 5.66, 50.41], [3.85, 10.0, 49.29], [0.01, 15.23, 49.32], [0.01, 3.91, 49.26], [2.0, 4.23, 49.29], [3.88, 12.57, 49.16], [1.84, 7.07, 49.06], [0.04, 7.24, 49.13], [3.91, 1.21, 48.97], [1.95, 5.6, 47.85], [1.97, 16.28, 47.73], [3.77, 16.36, 47.73], [1.93, 10.92, 47.68], [0.02, 2.48, 47.69], [1.96, 2.9, 47.66], [1.99, 8.3, 47.56], [1.91, 13.51, 47.45], [3.91, 1.18, 46.44], [1.96, 9.77, 46.42], [3.91, 4.01, 46.29], [3.89, 6.86, 46.16], [0.0, 15.21, 46.16], [0.0, 9.72, 46.03], [1.95, 3.96, 45.9], [3.9, 12.55, 45.87], [1.92, 0.25, 44.84], [1.97, 5.45, 44.78], [1.96, 10.85, 44.68], [0.02, 11.27, 44.64], [1.94, 2.85, 44.6], [3.78, 14.07, 44.59], [1.97, 14.12, 44.57], [1.95, 8.15, 44.52], [3.9, 12.47, 43.27], [0.02, 6.51, 43.22], [1.83, 6.55, 43.2], [3.9, 1.09, 43.19], [1.97, 9.35, 43.15], [0.0, 9.77, 43.11], [0.01, 15.17, 43.02], [3.87, 3.69, 42.96], [1.95, 8.07, 41.92], [3.91, 16.66, 41.89], [1.96, 10.9, 41.76], [1.94, 13.76, 41.63], [1.96, 5.41, 41.63], [1.96, 16.61, 41.51], [3.91, 10.86, 41.38], [1.95, 2.76, 41.35], [3.87, 7.14, 40.31], [0.01, 12.34, 40.25], [0.01, 1.06, 40.15], [1.97, 1.48, 40.11], [3.89, 9.74, 40.08], [1.83, 4.28, 40.07], [0.01, 4.32, 40.05], [3.9, 15.04, 40.0], [1.95, 2.68, 38.74], [1.97, 13.4, 38.69], [3.79, 13.44, 38.67], [1.94, 7.98, 38.66], [0.01, 16.24, 38.63], [1.96, 16.66, 38.59], [1.97, 5.38, 38.49], [1.92, 10.58, 38.43], [3.91, 14.96, 37.39], [1.96, 6.87, 37.36], [3.91, 1.11, 37.23], [3.89, 3.96, 37.11], [0.0, 12.31, 37.11], [0.0, 6.82, 36.98], [1.95, 1.06, 36.85], [3.9, 9.65, 36.82], [1.92, 14.01, 35.84], [1.97, 2.53, 35.69], [1.96, 7.93, 35.6], [0.02, 8.35, 35.59], [1.94, 16.59, 35.59], [3.78, 11.16, 35.55], [1.97, 11.23, 35.52], [1.95, 5.24, 35.4], [3.91, 9.61, 34.28], [0.02, 3.6, 34.12], [1.82, 3.72, 34.18], [3.89, 14.93, 34.16], [1.99, 6.54, 34.0], [0.0, 6.92, 33.98], [0.01, 12.27, 33.93], [3.88, 0.8, 34.0], [1.95, 5.16, 32.83], [3.9, 13.8, 32.89], [1.96, 7.93, 32.61], [1.94, 10.72, 32.68], [1.96, 2.5, 32.54], [1.95, 13.61, 32.41], [0.0, 7.96, 32.07], [1.94, 16.52, 32.31], [3.89, 4.26, 31.33], [3.91, 9.56, 31.46], [3.9, 14.79, 31.16], [1.93, 15.11, 30.97], [3.91, 6.79, 30.69], [1.95, 1.23, 31.13], [3.9, 1.48, 30.78], [1.94, 16.5, 29.82]], "relaxed_positions_A": [[1.96, 4.55, 7.78], [0.0, 0.17, 7.04], [0.01, 1.43, 9.16], [1.96, 2.78, 9.31], [1.96, 4.15, 11.26], [0.0, 0.04, 11.2], [0.0, 1.44, 13.19], [1.96, 2.78, 13.19], [1.96, 4.12, 15.14], [0.0, 0.0, 15.14], [0.0, 1.44, 17.1], [1.96, 2.78, 17.1], [1.96, 4.12, 19.06], [0.0, 0.0, 19.06], [0.0, 1.44, 21.01], [1.96, 2.78, 21.01], [1.96, 4.12, 22.97], [0.0, 0.0, 22.97], [3.91, 1.43, 24.98], [1.95, 2.81, 24.97], [1.95, 4.27, 26.88], [3.91, 16.66, 27.01], [3.9, 1.65, 28.78], [1.95, 2.98, 28.87], [1.96, 10.11, 7.78], [0.0, 5.73, 7.04], [0.01, 7.0, 9.16], [1.96, 8.34, 9.31], [1.96, 9.71, 11.26], [0.0, 5.6, 11.2], [0.0, 7.0, 13.19], [1.96, 8.34, 13.19], [1.96, 9.68, 15.14], [0.0, 5.56, 15.14], [0.0, 7.0, 17.1], [1.96, 8.34, 17.1], [1.96, 9.68, 19.06], [0.0, 5.56, 19.06], [0.0, 7.0, 21.01], [1.96, 8.34, 21.01], [1.96, 9.68, 22.97], [0.0, 5.56, 22.97], [3.91, 6.95, 24.97], [1.95, 8.26, 24.84], [1.95, 9.56, 26.77], [3.91, 5.7, 27.07], [3.91, 7.49, 28.9], [1.95, 8.76, 28.9], [1.96, 15.67, 7.78], [0.0, 11.29, 7.04], [0.01, 12.56, 9.16], [1.96, 13.91, 9.31], [1.96, 15.27, 11.26], [0.0, 11.16, 11.2], [0.0, 12.56, 13.19], [1.96, 13.9, 13.19], [1.96, 15.24, 15.14], [0.0, 11.12, 15.14], [0.0, 12.56, 17.1], [1.96, 13.9, 17.1], [1.96, 15.24, 19.06], [0.0, 11.12, 19.06], [0.0, 12.56, 21.01], [1.96, 13.9, 21.01], [1.96, 15.24, 22.97], [0.0, 11.12, 22.97], [3.91, 12.62, 24.85], [1.95, 13.95, 24.94], [1.95, 15.22, 26.97], [3.91, 10.97, 26.61], [3.91, 12.51, 28.33], [1.95, 13.64, 28.83], [1.99, 11.06, 53.46], [0.09, 9.14, 52.59], [1.82, 9.56, 52.24], [0.01, 4.12, 52.48], [1.94, 12.33, 52.24], [3.91, 12.79, 52.19], [3.91, 1.25, 51.91], [3.91, 6.5, 51.88], [1.87, 10.98, 51.0], [0.01, 2.9, 51.29], [1.95, 13.92, 50.9], [1.95, 0.17, 50.68], [2.0, 8.32, 50.8], [1.96, 2.9, 50.66], [3.9, 13.75, 50.42], [1.97, 5.67, 50.43], [3.85, 10.01, 49.31], [0.01, 15.24, 49.34], [0.01, 3.92, 49.28], [2.0, 4.24, 49.31], [3.88, 12.58, 49.18], [1.85, 7.08, 49.08], [0.04, 7.25, 49.15], [3.91, 1.22, 48.99], [1.95, 5.61, 47.87], [1.98, 16.29, 47.75], [3.77, 16.37, 47.75], [1.94, 10.93, 47.7], [0.03, 2.49, 47.71], [1.97, 2.91, 47.68], [1.99, 8.31, 47.58], [1.91, 13.52, 47.47], [3.91, 1.19, 46.46], [1.96, 9.78, 46.44], [3.91, 4.02, 46.31], [3.89, 6.88, 46.18], [0.0, 15.22, 46.18], [0.0, 9.73, 46.05], [1.95, 3.98, 45.92], [3.91, 12.56, 45.89], [1.92, 0.26, 44.86], [1.97, 5.46, 44.8], [1.96, 10.86, 44.7], [0.02, 11.28, 44.66], [1.94, 2.86, 44.62], [3.79, 14.08, 44.62], [1.97, 14.13, 44.59], [1.95, 8.16, 44.54], [3.9, 12.49, 43.29], [0.02, 6.52, 43.24], [1.83, 6.56, 43.22], [3.9, 1.1, 43.21], [1.97, 9.36, 43.17], [0.01, 9.78, 43.14], [0.02, 15.18, 43.04], [3.88, 3.7, 42.98], [1.95, 8.08, 41.94], [3.91, 16.67, 41.91], [1.96, 10.91, 41.78], [1.94, 13.77, 41.65], [1.96, 5.43, 41.65], [1.96, 16.62, 41.53], [3.91, 10.87, 41.4], [1.95, 2.77, 41.37], [3.88, 7.15, 40.33], [0.02, 12.35, 40.27], [0.01, 1.07, 40.17], [1.98, 1.49, 40.13], [3.9, 9.76, 40.1], [1.83, 4.29, 40.09], [0.02, 4.33, 40.07], [3.91, 15.05, 40.02], [1.95, 2.69, 38.76], [1.97, 13.41, 38.71], [3.79, 13.45, 38.69], [1.94, 7.99, 38.68], [0.02, 16.26, 38.65], [1.96, 16.67, 38.61], [1.97, 5.39, 38.51], [1.92, 10.59, 38.45], [3.91, 14.97, 37.41], [1.96, 6.88, 37.38], [3.91, 1.12, 37.25], [3.89, 3.97, 37.13], [0.0, 12.32, 37.13], [0.0, 6.83, 37.0], [1.95, 1.07, 36.87], [3.91, 9.66, 36.84], [1.92, 14.02, 35.83], [1.97, 2.55, 35.74], [1.96, 7.94, 35.63], [0.02, 8.36, 35.6], [1.95, 16.6, 35.61], [3.78, 11.17, 35.56], [1.98, 11.25, 35.54], [1.95, 5.25, 35.43], [3.91, 9.62, 34.31], [0.02, 3.59, 34.16], [1.83, 3.7, 34.19], [3.89, 14.92, 34.18], [1.98, 6.54, 34.03], [0.01, 6.93, 34.01], [0.01, 12.26, 33.94], [3.89, 0.79, 33.99], [1.96, 5.16, 32.86], [3.9, 13.8, 32.9], [1.96, 7.92, 32.64], [1.94, 10.72, 32.65], [1.96, 2.49, 32.59], [1.95, 13.62, 32.44], [0.0, 7.94, 32.09], [1.94, 16.51, 32.33], [3.89, 4.25, 31.33], [3.91, 9.54, 31.49], [3.91, 14.77, 31.16], [1.94, 15.1, 30.96], [3.91, 6.78, 30.71], [1.95, 1.21, 31.14], [3.91, 1.47, 30.81], [1.95, 16.5, 29.84]], "largest_force_eV_per_A": 0.055}, "notes_on_the_results": {"warnings": ["BaTi₂O₅'s bare levels, and so the dipole, are those of its partly filled plane, and may be far from a real surface's. So may the line-up, where the crystals hardly bond."]}, "run_times": ["structure search with the learned potential PET-MAD and D3 (192 atoms): 1,005 s on 16 vCPUs (AMD EPYC).", "r²SCAN+rVV10 potentials and edges of a bulk crystal in our DFT code, 2 runs (4 to 24 atoms): 7 to 16 s each on 16 vCPUs (AMD EPYC, Intel Xeon).", "HSE06 band edges of a bulk crystal in our DFT code (4 atoms): 6 s on 16 vCPUs (AMD EPYC).", "HSE06 band edges of a bulk crystal in our DFT code (24 atoms): 11 s on 60 vCPUs (AMD EPYC).", "r²SCAN+rVV10 relaxation of a slab in our DFT code, 7 runs (72 to 192 atoms): 66 to 2,126 s each on 16 vCPUs (AMD EPYC, Intel Xeon).", "r²SCAN+rVV10 single point of a slab in our DFT code, 7 runs (72 to 192 atoms): 54 to 761 s each on 16 vCPUs (AMD EPYC, Intel Xeon)."]}